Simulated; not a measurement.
{"material": "P6/mmm VB₂(10-12) on P-3m1 Hf₂N₂S(0001)", "family": "metals on semiconductors and insulators", "design": {"substrate": "Hf2N2S", "film": "VB2", "fit": 1}, "method": "One abrupt interface between two stoichiometric slabs in vacuum, at 0 K, with the film strained to the substrate. Indices are on the axes of each space group's standard setting. Each crystal was relaxed beforehand in r²SCAN+rVV10 in VASP. The learned potential PET-MAD ranked its faces and endings, and with D3 chose the arrangement, and but for magnetic metals and some other magnets set the film's thinning and inner displacements and each slab's far face, which DFT holds as they are. r²SCAN+rVV10 in our DFT code (PAW, 480 eV, dipole correction) relaxed up to 6 Å on each side of the interface, and the same atoms of each slab alone, for up to three pairs of endings. The values are those of the pair with the highest work of separation less the cost of its two cuts, which is the potential's less what the bare slabs gain in DFT. Band edges are those of the unstrained bulk crystals in HSE06, plus any spin–orbit shift from r²SCAN in VASP, lined up by the atoms' potentials in each slab's middle, and followed to the interface along any field there.", "check_against_measurements": {"summary": "The barriers were compared with published measurements on 249 pairs, whatever face was measured and with a pair's two barriers related by its measured gap, and were 0.45 eV off for electrons and 0.53 for holes (root mean square), with the largest misses on wide gaps. Their differences between two substrates under one metal beat predicting none, though for electrons only narrowly without the gaps of over 5 eV, but those between two metals on one substrate didn't: they were 0.44 eV off against 0.38, though 70% of those measured at 0.2 eV or more had the right sign. The works were compared with those of 62 pairs, mostly from liquid drops on ceramics or glass and then raised by 28% (the median by which the solid metals' calculated surface energies exceed their liquids' measured surface tensions), and were 0.76 J/m² too high on average, most of all on nitrides, SiC and diamond, and their differences were worse than predicting none (1.04 against 0.54 J/m²). The dipole is unchecked. Where two metals' barriers were calculated to differ by 0.65 eV or more, the measured difference was typically a third of that, so a ranking of metals is the calculation's, and may not hold in real contacts. The 25 electron barriers that were calculated at 0.6 eV or less, with 1.5 eV or more for holes, were 0.5 eV too low on average. About a fifth of the library was added after this comparison: most of its magnets, ordered alloys and semimetals, every crystal of over 24 atoms, and those with Pr, Nd or a noble gas. Eleven electron barriers with those metals, seven of them Cr's, were then 0.77 eV off, or 0.43 without Cr on BN, which was 2.2 eV too low. Three more were stopped unfinished.", "properties": {"electron barrier": {"bar": "missed, with an error in a change of substrate of 0.63 eV, against a bar of 0.40 and 1.31 for predicting no change", "least_change_taken_as_resolved": "0.65 eV"}, "hole barrier": {"bar": "missed, with an error in a change of substrate of 0.80 eV, against a bar of 0.40 and 1.71 for predicting no change", "least_change_taken_as_resolved": "0.8 eV"}}, "failed": {"a barrier's change between two metals on one substrate": "an error of 0.44 eV, against a bar of 0.40 and 0.38 for predicting no change", "work of separation": "an error in a change of 1.04 J/m², against a bar of 0.45 and 0.54 for predicting no change"}}, "known_limit": "Against measurements of liquid metals on crystals with a gap, this method's works of separation did worse than predicting no change. They are those of ideal, clean faces, and can be many times the measured ones, above all on diamond, SiC and nitrides.", "warnings": ["Nothing tests how far the two crystals would react in time, or whether this interface could be grown. Other faces, endings or oxygen contents can give very different values."], "substrate": {"formula": "Hf2N2S", "space_group": "P-3m1", "lattice_lengths_A": [3.571, 3.571, 6.394], "face": "(0001)", "cells_in_the_ending": 1, "outer_planes_before_relaxing": "N, Hf at 0.4 Å, S at 2.3 Å", "on_the_relaxed_bare_face": "each element's outermost atom lies at a depth of 0.0 Å for N, 0.5 Å for Hf and 2.4 Å for S", "hse06_gap_eV": 1.75, "r2scan_rvv10_gap_without_spin_orbit_coupling_eV": 1.18, "spin_orbit_coupling_included": true, "bare_ionisation_energy_eV": 6.06, "bare_electron_affinity_eV": 4.31}, "film": {"formula": "VB2", "space_group": "P6/mmm", "lattice_lengths_A": [2.986, 2.986, 3.008], "face": "(10-12)", "cells_in_the_ending": 1, "outer_planes_before_relaxing": "V, B at 0.4 Å, B at 0.9 Å, V at 1.3 Å", "on_the_relaxed_bare_face": "each element's outermost atom lies at a depth of 0.0 Å for V and 0.3 Å for B", "note": "The lattice lengths are the unstrained crystal's, and the bare levels the strained film's.", "bare_work_function_eV": 3.88}, "fit": "4 cells of VB₂(10-12) on 7 of Hf₂N₂S(0001), with [1-210] along [1-100], in 77.3 Å² and 236 atoms; the film is strained by +4.5% and +3.6% in the plane and −1.1% along its normal", "values": {"electron_barrier_eV": 0.43, "hole_barrier_eV": 1.32, "work_of_separation_J_per_m2": 2.48, "shortest_distance_across_A": 1.56, "interface_dipole_eV": -0.85}, "standard_errors": {}, "definitions": {"electron_barrier_eV": "The substrate's conduction edge less the Fermi level.", "hole_barrier_eV": "The Fermi level less the substrate's valence edge.", "work_of_separation_J_per_m2": "The energy to part the interface into two relaxed slabs, with the film still strained.", "shortest_distance_across_A": "The shortest distance between an atom of the substrate and one of the film.", "interface_dipole_eV": "How far joining raises the film's levels against the substrate's, from where a common vacuum level puts them."}, "search": ["the learned potential PET-MAD, with D3's dispersion, relaxed 32 placings of 2 pairs of endings, and has a work of separation of 2.65 J/m² for this one", "Hf₂N₂S ends, before relaxing and in one cell of its face, in N, Hf at 0.4 Å, S at 2.3 Å", "VB₂ ends, before relaxing and in one cell of its face, in V, B at 0.4 Å, B at 0.9 Å, V at 1.3 Å"], "other_endings": ["in the same DFT with VB₂ ending in B, B at 0.4 Å, V at 0.9 Å, B at 1.3 Å, which ranks 0.83 J/m² behind: electron barrier 0.09 eV, hole barrier 1.66 eV, dipole +0.67 eV and work of separation 1.64 J/m², with a bare work function of 5.07 eV for VB₂ and B–N nearest across (its joined cell's furthest atom, of N, moved 1.28 Å; less sure, for charge in r²SCAN's own bands and a rearranged joined cell)"], "bonding": "shortest distance across 1.56 Å (B–N, the film's atom first); contacts within 1.17 times their covalent radii and 0.7 Å of both atoms' shortest: B–N 2.6 per nm² at 1.56–1.57 Å, V–N 5.2 per nm² at 1.89–2.13 Å, B–Hf 6.5 per nm² at 2.41–2.98 Å, V–Hf 5.2 per nm² at 2.76–3.58 Å", "structure": {"cell_A": [[0.0, 6.185, 0.0], [-12.498, -3.092, 0.0], [0.0, 0.0, 50.4]], "symbols": "N Hf S Hf N N Hf S Hf N N Hf S Hf N N Hf S Hf N N Hf S Hf N N Hf S Hf N N Hf S Hf N N Hf S Hf N N Hf S Hf N N Hf S Hf N N Hf S Hf N N Hf S Hf N N Hf S Hf N N Hf S Hf N N Hf S Hf N N Hf S Hf N N Hf S Hf N N Hf S Hf N N Hf S Hf N N Hf S Hf N N Hf S Hf N N Hf S Hf N N Hf S Hf N N Hf S Hf N N Hf S Hf N N Hf S Hf N N Hf S Hf N N Hf S Hf N B B V B B V B B V B B V B B V B B V B B V B B V B B V B B V B B V B B V B B V B B V B B V B B V B B V B B V B B V B B V B B V B B V B B V B B V B B V B B V B B V B B V B B V B B V B B V B B V", "substrate_atoms": 140, "positions_from_the_learned_potential_A": [[-10.71, 2.06, 7.66], [-8.93, 1.03, 8.19], [-10.71, 0.0, 10.09], [-10.71, 2.06, 11.97], [-8.93, 1.03, 12.42], [-10.71, 2.06, 14.14], [-8.93, 1.03, 14.59], [-10.71, 0.0, 16.48], [-10.71, 2.06, 18.37], [-8.93, 1.03, 18.82], [-10.71, 2.06, 20.54], [-8.93, 1.03, 20.98], [-10.71, 0.0, 22.87], [-10.71, 2.06, 24.76], [-8.93, 1.03, 25.21], [-10.73, 2.05, 26.93], [-8.93, 1.05, 27.36], [-10.84, -0.01, 29.28], [-10.77, 2.14, 31.64], [-8.98, 1.04, 31.54], [-7.14, 2.06, 7.66], [-5.36, 1.03, 8.19], [-7.14, 0.0, 10.09], [-7.14, 2.06, 11.97], [-5.36, 1.03, 12.42], [-7.14, 2.06, 14.14], [-5.36, 1.03, 14.59], [-7.14, 0.0, 16.48], [-7.14, 2.06, 18.37], [-5.36, 1.03, 18.82], [-7.14, 2.06, 20.54], [-5.36, 1.03, 20.98], [-7.14, 0.0, 22.87], [-7.14, 2.06, 24.76], [-5.36, 1.03, 25.21], [-7.12, 2.07, 26.92], [-5.35, 1.02, 27.35], [-7.04, 0.07, 29.23], [-7.12, 2.03, 31.07], [-5.28, 1.0, 31.9], [-8.93, -1.03, 7.66], [-7.14, 4.12, 8.19], [-8.93, 3.1, 10.09], [-8.93, -1.03, 11.97], [-7.14, 4.12, 12.42], [-8.93, -1.03, 14.14], [-7.14, 4.12, 14.59], [-8.93, 3.09, 16.48], [-8.93, -1.03, 18.37], [-7.14, 4.12, 18.82], [-8.93, -1.03, 20.54], [-7.14, 4.12, 20.98], [-8.93, 3.09, 22.87], [-8.93, -1.03, 24.76], [-7.14, 4.12, 25.21], [-8.93, -1.01, 26.93], [-7.16, 4.12, 27.35], [-8.9, 3.08, 29.14], [-8.94, -0.96, 30.76], [-7.36, 4.05, 31.41], [-3.57, 2.06, 7.66], [-1.79, 1.03, 8.19], [-3.57, 0.0, 10.09], [-3.57, 2.06, 11.97], [-1.79, 1.03, 12.42], [-3.57, 2.06, 14.14], [-1.79, 1.03, 14.59], [-3.57, 0.0, 16.48], [-3.57, 2.06, 18.37], [-1.79, 1.03, 18.82], [-3.57, 2.06, 20.54], [-1.79, 1.03, 20.98], [-3.57, 0.0, 22.87], [-3.57, 2.06, 24.76], [-1.79, 1.03, 25.21], [-3.58, 2.07, 26.92], [-1.8, 1.04, 27.36], [-3.62, 0.01, 29.21], [-3.61, 2.08, 31.05], [-1.9, 0.94, 31.47], [-5.36, -1.03, 7.66], [-3.57, 4.12, 8.19], [-5.35, 3.1, 10.09], [-5.36, -1.03, 11.97], [-3.57, 4.12, 12.42], [-5.36, -1.03, 14.14], [-3.57, 4.12, 14.59], [-5.36, 3.09, 16.48], [-5.36, -1.03, 18.37], [-3.57, 4.12, 18.82], [-5.36, -1.03, 20.54], [-3.57, 4.12, 20.98], [-5.36, 3.09, 22.87], [-5.36, -1.03, 24.76], [-3.57, 4.12, 25.21], [-5.36, -1.05, 26.93], [-3.56, 4.13, 27.36], [-5.34, 3.12, 29.36], [-5.44, -1.19, 31.58], [-3.45, 4.07, 31.68], [-0.0, 2.06, 7.66], [-10.71, -2.06, 8.19], [-12.5, -3.09, 10.09], [-0.0, 2.06, 11.97], [-10.71, -2.06, 12.42], [-0.0, 2.06, 14.14], [-10.71, -2.06, 14.59], [0.0, 0.0, 16.48], [-0.0, 2.06, 18.37], [-10.71, -2.06, 18.82], [-0.0, 2.06, 20.54], [-10.71, -2.06, 20.98], [0.0, 0.0, 22.87], [-0.0, 2.06, 24.76], [-10.71, -2.06, 25.21], [-0.0, 2.03, 26.93], [-10.7, -2.06, 27.38], [-12.33, 3.1, 29.46], [-12.41, -1.18, 31.46], [-10.34, -1.97, 31.85], [-1.79, 5.16, 7.66], [-0.0, 4.12, 8.19], [-1.78, 3.1, 10.09], [-1.79, 5.15, 11.97], [-0.0, 4.12, 12.42], [-1.79, 5.15, 14.14], [-0.0, 4.12, 14.59], [-1.79, 3.09, 16.48], [-1.79, 5.15, 18.37], [-0.0, 4.12, 18.82], [-1.79, 5.15, 20.54], [-0.0, 4.12, 20.98], [-1.79, 3.09, 22.87], [-1.79, 5.15, 24.76], [-0.0, 4.12, 25.21], [-1.76, 5.16, 26.95], [-12.49, 1.01, 27.36], [-1.78, 3.05, 29.21], [-1.83, 5.11, 30.83], [-0.23, 4.01, 31.85], [-10.7, 0.7, 42.74], [-9.88, 2.25, 42.52], [-12.05, 2.25, 41.99], [-2.0, 5.34, 41.82], [-1.24, 0.71, 41.39], [-9.81, 0.71, 40.78], [-12.21, 0.71, 40.38], [-11.42, 2.25, 39.94], [-1.27, 5.35, 39.54], [-9.85, 2.25, 39.11], [-9.08, 3.8, 38.69], [-11.45, 0.71, 38.26], [-1.3, 3.8, 37.83], [-0.54, 5.34, 37.41], [-9.13, 2.26, 36.98], [-11.49, 2.25, 36.56], [-10.72, -2.38, 36.12], [-0.55, 3.79, 35.72], [-9.2, 0.71, 35.25], [-2.19, 5.33, 34.82], [-10.78, 2.23, 34.51], [-0.56, 5.34, 34.07], [-12.3, -2.45, 33.65], [-1.91, 0.71, 33.31], [-4.46, 0.7, 42.74], [-3.63, 2.25, 42.52], [-5.8, 2.25, 41.99], [-8.25, 2.25, 41.82], [-7.49, 3.8, 41.39], [-3.56, 0.71, 40.78], [-5.96, 0.71, 40.38], [-5.17, 2.25, 39.94], [-7.52, 2.25, 39.54], [-3.6, 2.25, 39.11], [-2.83, 3.8, 38.69], [-5.2, 0.71, 38.26], [-7.55, 0.71, 37.82], [-6.79, 2.26, 37.4], [-2.89, 2.25, 36.97], [-5.25, 2.26, 36.53], [-4.48, 3.8, 36.12], [-6.79, 0.72, 35.69], [-2.96, 0.71, 35.22], [-8.41, 2.28, 34.81], [-4.53, 2.28, 34.46], [-6.83, 2.3, 33.86], [-6.02, 3.84, 33.7], [-8.34, 3.88, 33.19], [-10.7, -2.39, 42.74], [-9.88, -0.84, 42.52], [-12.05, -0.84, 41.99], [-2.0, 2.25, 41.82], [-1.24, 3.8, 41.39], [-9.81, -2.39, 40.78], [-12.21, -2.39, 40.38], [-11.42, -0.84, 39.94], [-1.27, 2.25, 39.54], [-9.85, -0.84, 39.11], [-9.08, 0.71, 38.69], [-11.45, -2.38, 38.26], [-1.3, 0.71, 37.84], [-0.53, 2.25, 37.41], [-9.14, -0.84, 36.97], [-11.49, -0.85, 36.53], [-10.74, 0.69, 36.09], [-0.55, 0.71, 35.74], [-9.19, 3.81, 35.23], [-2.15, 2.26, 34.8], [-10.76, -0.91, 34.39], [-0.5, 2.23, 33.95], [-12.28, 0.74, 33.34], [-2.02, 3.81, 33.22], [-4.46, 3.8, 42.74], [-3.63, -0.84, 42.52], [-5.8, -0.84, 41.99], [-8.25, -0.84, 41.82], [-7.49, 0.71, 41.39], [-3.56, 3.8, 40.78], [-5.96, 3.8, 40.38], [-5.17, -0.84, 39.94], [-7.52, -0.84, 39.54], [-3.6, -0.84, 39.11], [-2.83, 0.71, 38.69], [-5.2, 3.8, 38.26], [-7.55, 3.81, 37.84], [-6.79, -0.83, 37.4], [-2.88, 5.34, 36.99], [-5.25, -0.83, 36.55], [-4.48, 0.71, 36.09], [-6.83, 3.83, 35.72], [-2.95, 3.79, 35.23], [-8.41, -0.82, 34.8], [-4.53, -0.88, 34.53], [-6.78, -0.77, 33.88], [-6.07, 0.81, 33.23], [-8.35, 0.76, 33.29]], "relaxed_positions_A": [[-10.71, 2.06, 7.66], [-8.93, 1.03, 8.19], [-10.71, 0.0, 10.09], [-10.71, 2.06, 11.97], [-8.93, 1.03, 12.42], [-10.71, 2.06, 14.14], [-8.93, 1.03, 14.59], [-10.71, 0.0, 16.48], [-10.71, 2.06, 18.37], [-8.93, 1.03, 18.82], [-10.71, 2.06, 20.54], [-8.93, 1.03, 20.98], [-10.71, 0.0, 22.87], [-10.71, 2.06, 24.76], [-8.93, 1.03, 25.21], [-10.74, 2.06, 26.93], [-8.92, 1.04, 27.37], [-10.82, -0.0, 29.31], [-10.74, 2.12, 31.6], [-8.94, 1.01, 31.58], [-7.14, 2.06, 7.66], [-5.36, 1.03, 8.19], [-7.14, 0.0, 10.09], [-7.14, 2.06, 11.97], [-5.36, 1.03, 12.42], [-7.14, 2.06, 14.14], [-5.36, 1.03, 14.59], [-7.14, 0.0, 16.48], [-7.14, 2.06, 18.37], [-5.36, 1.03, 18.82], [-7.14, 2.06, 20.54], [-5.36, 1.03, 20.98], [-7.14, 0.0, 22.87], [-7.14, 2.06, 24.76], [-5.36, 1.03, 25.21], [-7.13, 2.07, 26.91], [-5.36, 1.03, 27.37], [-7.12, 0.06, 29.18], [-7.15, 2.05, 31.0], [-5.4, 0.99, 31.81], [-8.93, -1.03, 7.66], [-7.14, 4.12, 8.19], [-8.93, 3.1, 10.09], [-8.93, -1.03, 11.97], [-7.14, 4.12, 12.42], [-8.93, -1.03, 14.14], [-7.14, 4.12, 14.59], [-8.93, 3.09, 16.48], [-8.93, -1.03, 18.37], [-7.14, 4.12, 18.82], [-8.93, -1.03, 20.54], [-7.14, 4.12, 20.98], [-8.93, 3.09, 22.87], [-8.93, -1.03, 24.76], [-7.14, 4.12, 25.21], [-8.94, -1.02, 26.93], [-7.15, 4.13, 27.37], [-8.92, 3.07, 29.18], [-8.93, -0.97, 30.82], [-7.29, 4.06, 31.44], [-3.57, 2.06, 7.66], [-1.79, 1.03, 8.19], [-3.57, 0.0, 10.09], [-3.57, 2.06, 11.97], [-1.79, 1.03, 12.42], [-3.57, 2.06, 14.14], [-1.79, 1.03, 14.59], [-3.57, 0.0, 16.48], [-3.57, 2.06, 18.37], [-1.79, 1.03, 18.82], [-3.57, 2.06, 20.54], [-1.79, 1.03, 20.98], [-3.57, 0.0, 22.87], [-3.57, 2.06, 24.76], [-1.79, 1.03, 25.21], [-3.57, 2.07, 26.92], [-1.81, 1.04, 27.37], [-3.6, 0.0, 29.22], [-3.63, 2.07, 31.12], [-1.93, 0.94, 31.5], [-5.36, -1.03, 7.66], [-3.57, 4.12, 8.19], [-5.35, 3.1, 10.09], [-5.36, -1.03, 11.97], [-3.57, 4.12, 12.42], [-5.36, -1.03, 14.14], [-3.57, 4.12, 14.59], [-5.36, 3.09, 16.48], [-5.36, -1.03, 18.37], [-3.57, 4.12, 18.82], [-5.36, -1.03, 20.54], [-3.57, 4.12, 20.98], [-5.36, 3.09, 22.87], [-5.36, -1.03, 24.76], [-3.57, 4.12, 25.21], [-5.35, -1.04, 26.92], [-3.57, 4.13, 27.38], [-5.32, 3.08, 29.31], [-5.4, -1.17, 31.79], [-3.43, 4.07, 31.73], [-0.0, 2.06, 7.66], [-10.71, -2.06, 8.19], [-12.5, -3.09, 10.09], [-0.0, 2.06, 11.97], [-10.71, -2.06, 12.42], [0.0, 2.06, 14.14], [-10.71, -2.06, 14.59], [0.0, 0.0, 16.48], [0.0, 2.06, 18.37], [-10.71, -2.06, 18.82], [0.0, 2.06, 20.54], [-10.71, -2.06, 20.98], [0.0, 0.0, 22.87], [0.0, 2.06, 24.76], [-10.71, -2.06, 25.21], [-0.0, 2.04, 26.94], [-10.7, -2.07, 27.38], [-12.34, 3.1, 29.48], [-12.43, -1.18, 31.47], [-10.4, -2.0, 31.81], [-1.79, 5.16, 7.66], [-0.0, 4.12, 8.19], [-1.78, 3.1, 10.09], [-1.79, 5.15, 11.97], [0.0, 4.12, 12.42], [-1.79, 5.15, 14.14], [0.0, 4.12, 14.59], [-1.79, 3.09, 16.48], [-1.79, 5.15, 18.37], [0.0, 4.12, 18.82], [-1.79, 5.15, 20.54], [0.0, 4.12, 20.98], [-1.79, 3.09, 22.87], [-1.79, 5.15, 24.76], [0.0, 4.12, 25.21], [-1.76, 5.16, 26.95], [-12.49, 1.0, 27.37], [-1.76, 3.04, 29.26], [-1.82, 5.13, 30.88], [-0.18, 4.01, 31.89], [-10.74, 0.76, 42.82], [-9.92, 2.31, 42.6], [-12.09, 2.3, 42.08], [-2.03, 5.4, 41.9], [-1.27, 0.76, 41.47], [-9.84, 0.76, 40.86], [-12.25, 0.76, 40.47], [-11.45, 2.31, 40.03], [-1.3, 5.4, 39.62], [-9.89, 2.31, 39.19], [-9.11, 3.85, 38.77], [-11.48, 0.76, 38.34], [-1.32, 3.85, 37.91], [-0.55, 5.39, 37.5], [-9.14, 2.32, 37.06], [-11.49, 2.3, 36.63], [-10.72, -2.33, 36.19], [-0.57, 3.84, 35.81], [-9.19, 0.76, 35.33], [-2.18, 5.37, 34.9], [-10.78, 2.28, 34.57], [-0.56, 5.39, 34.1], [-12.3, -2.4, 33.71], [-1.95, 0.75, 33.38], [-4.49, 0.76, 42.82], [-3.67, 2.31, 42.6], [-5.84, 2.3, 42.08], [-8.28, 2.3, 41.9], [-7.52, 3.85, 41.47], [-3.59, 0.76, 40.86], [-6.0, 0.76, 40.47], [-5.2, 2.31, 40.03], [-7.55, 2.31, 39.62], [-3.64, 2.31, 39.19], [-2.86, 3.85, 38.77], [-5.24, 0.76, 38.34], [-7.57, 0.76, 37.9], [-6.8, 2.31, 37.5], [-2.9, 2.3, 37.07], [-5.26, 2.31, 36.63], [-4.48, 3.85, 36.21], [-6.82, 0.78, 35.8], [-2.95, 0.76, 35.32], [-8.39, 2.32, 34.87], [-4.49, 2.33, 34.58], [-6.77, 2.32, 33.95], [-6.0, 3.87, 33.82], [-8.19, 3.92, 33.28], [-10.74, -2.33, 42.82], [-9.92, -0.79, 42.6], [-12.09, -0.79, 42.08], [-2.03, 2.3, 41.9], [-1.27, 3.85, 41.47], [-9.84, -2.33, 40.86], [-12.25, -2.33, 40.47], [-11.45, -0.79, 40.03], [-1.3, 2.31, 39.62], [-9.89, -0.79, 39.19], [-9.11, 0.76, 38.77], [-11.48, -2.33, 38.34], [-1.32, 0.76, 37.92], [-0.55, 2.31, 37.49], [-9.15, -0.8, 37.06], [-11.49, -0.79, 36.62], [-10.74, 0.74, 36.17], [-0.55, 0.75, 35.81], [-9.18, 3.86, 35.29], [-2.15, 2.32, 34.89], [-10.77, -0.83, 34.53], [-0.5, 2.28, 34.0], [-12.27, 0.8, 33.4], [-2.02, 3.85, 33.31], [-4.49, 3.85, 42.82], [-3.67, -0.79, 42.6], [-5.84, -0.79, 42.08], [-8.28, -0.79, 41.9], [-7.52, 0.76, 41.47], [-3.59, 3.85, 40.86], [-6.0, 3.85, 40.47], [-5.2, -0.79, 40.03], [-7.55, -0.79, 39.62], [-3.64, -0.79, 39.19], [-2.86, 0.76, 38.77], [-5.24, 3.85, 38.34], [-7.57, 3.86, 37.92], [-6.8, -0.77, 37.49], [-2.88, 5.4, 37.07], [-5.25, -0.78, 36.64], [-4.48, 0.78, 36.2], [-6.83, 3.86, 35.82], [-2.94, 3.85, 35.32], [-8.39, -0.77, 34.87], [-4.52, -0.79, 34.63], [-6.73, -0.71, 33.97], [-5.96, 0.86, 33.28], [-8.29, 0.8, 33.37]], "largest_force_eV_per_A": 0.051}, "run_times": ["structure search with the learned potential PET-MAD and D3 (236 atoms): 522 s on 16 vCPUs (AMD EPYC).", "r²SCAN+rVV10 potentials and edges of a bulk crystal in our DFT code (5 atoms): 5 s on 16 vCPUs (AMD EPYC).", "HSE06 band edges of a bulk crystal in our DFT code (5 atoms): 7 s on 16 vCPUs (AMD EPYC).", "r²SCAN+rVV10 relaxation of a slab in our DFT code, 6 runs (96 to 236 atoms): 111 to 3,852 s each on 16 vCPUs (Intel Xeon).", "r²SCAN+rVV10 single point of a slab in our DFT code, 2 runs (236 atoms): 524 to 723 s each on 60 vCPUs (AMD EPYC, Intel Xeon).", "r²SCAN+rVV10 single point of a slab in our DFT code, 3 runs (96 to 140 atoms): 118 to 286 s each on 16 vCPUs (Intel Xeon)."]}